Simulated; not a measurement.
{"material": "amorphous Ga₁₃Ge₁₁Te₇₆", "family": "chalcogenide glasses", "design": {"Ge": 11, "As": 0, "Sb": 0, "Si": 0, "Ga": 13, "chalcogens": {"Te": 100}}, "nominal_atomic_percent": {"Ga": 13, "Ge": 11, "Te": 76.0}, "method": "One small cell of this glass, which a learned potential quenched from the melt. r²SCAN-D3 in the DFT code relaxed the atoms without spin, in a cell whose volume the potential had set, and HSE06 was run on the result. A gap lies between a cell's highest filled and lowest empty levels at Γ. The gap without tail states leaves about four orbitals per hundred atoms out of each band. The formation energy is from the elements' crystals, with no correction. The quench is many orders of magnitude faster than any real melt's, and the glass has no hydrogen or pores, so a deposited film may be denser or lighter. This composition may crystallise or unmix when it is really melted. In tests r²SCAN-D3 lowered the potential's resting cells by 20 to 75 meV/atom, so the potential's structures are approximate.", "check_against_measurements": "None of these values has been checked against measurements.", "atoms_in_the_cell": {"Ga": 10, "Ge": 8, "Te": 58}, "shows_crystalline_order": false, "formation_energy_ev_per_atom": -0.054, "r2scan_gap_ev": 0.646, "r2scan_gap_without_tail_states_ev": 0.945, "hse06_gap_ev": 0.987, "hse06_gap_without_tail_states_ev": 1.303, "relaxation": {"converged": true, "steps": 32, "energy_change_ev": -3.438, "largest_force_left_ev_per_angstrom": 0.035}, "structure_from_the_learned_potential": {"cubic_cell_side_angstrom": 13.875, "positions_angstrom": {"Ga": [[8.651, 0.292, 6.029], [2.708, 3.777, 13.602], [8.144, 8.034, 10.732], [2.688, 3.475, 9.823], [5.08, 1.06, 8.005], [5.137, 7.936, 8.567], [2.845, 6.418, 2.299], [13.027, 3.14, 8.494], [11.024, 2.068, 12.174], [10.69, 13.511, 9.543]], "Ge": [[3.369, 13.783, 0.127], [6.524, 11.282, 6.961], [2.956, 11.089, 2.833], [11.837, 6.25, 6.457], [8.511, 11.188, 8.522], [11.225, 8.804, 3.526], [8.674, 6.091, 4.045], [9.713, 10.403, 12.689]], "Te": [[4.505, 12.408, 8.139], [12.185, 9.655, 13.566], [12.305, 6.884, 2.049], [8.39, 12.809, 10.583], [11.819, 11.086, 2.342], [9.93, 9.072, 9.161], [1.516, 7.907, 0.615], [2.148, 9.593, 10.832], [13.338, 2.52, 5.967], [8.55, 8.074, 13.294], [0.894, 1.571, 9.697], [8.63, 8.646, 3.541], [1.972, 11.599, 0.468], [2.78, 7.329, 4.755], [5.152, 13.49, 12.135], [7.468, 2.001, 7.574], [3.714, 8.28, 12.81], [5.94, 8.842, 6.261], [2.495, 7.881, 8.684], [0.24, 11.171, 8.503], [13.227, 4.97, 4.641], [8.047, 1.217, 1.045], [3.541, 2.246, 6.195], [9.341, 5.501, 6.512], [13.194, 12.526, 4.585], [12.697, 12.389, 10.756], [1.816, 4.061, 2.158], [6.28, 5.057, 3.84], [6.025, 11.11, 0.307], [6.045, 9.539, 10.399], [4.9, 2.13, 10.5], [10.142, 5.087, 2.145], [12.106, 8.821, 5.999], [8.626, 2.886, 12.866], [3.063, 13.406, 4.099], [11.683, 13.651, 13.238], [10.98, 5.841, 12.252], [8.671, 11.533, 1.05], [13.647, 0.803, 2.907], [5.298, 4.056, 13.561], [10.439, 12.493, 7.093], [1.382, 9.659, 4.375], [12.745, 7.829, 11.446], [13.041, 5.725, 8.729], [10.689, 2.277, 9.495], [5.825, 5.387, 8.816], [7.102, 12.551, 4.76], [12.78, 3.838, 12.908], [9.819, 2.148, 4.556], [5.444, 6.292, 1.423], [5.282, 9.891, 2.749], [2.007, 5.27, 11.56], [0.478, 13.555, 7.146], [4.675, 0.736, 2.245], [2.947, 4.64, 7.435], [1.494, 1.494, 13.208], [10.766, 0.98, 2.186], [8.133, 5.456, 10.302]]}}, "structure_relaxed_by_dft": {"cubic_cell_side_angstrom": 13.875, "positions_angstrom": {"Ga": [[8.885, 0.254, 6.024], [2.46, 3.871, 13.552], [7.656, 8.027, 10.878], [2.562, 3.564, 9.734], [5.118, 1.048, 7.624], [4.969, 7.991, 8.537], [3.097, 6.473, 2.127], [12.58, 2.881, 8.865], [10.879, 2.134, 12.674], [10.719, 13.566, 9.886]], "Ge": [[3.038, 0.097, 13.615], [6.703, 11.253, 6.937], [3.258, 11.001, 2.555], [11.735, 6.049, 6.453], [8.501, 11.387, 8.736], [11.369, 8.761, 3.836], [8.687, 6.028, 3.96], [9.858, 10.271, 11.976]], "Te": [[4.435, 12.386, 7.644], [12.161, 10.013, 13.317], [12.354, 6.396, 2.492], [8.529, 12.551, 11.18], [11.64, 11.224, 2.988], [9.793, 9.174, 9.521], [1.864, 8.083, 0.461], [1.614, 9.85, 9.972], [12.855, 1.563, 6.6], [8.482, 8.521, 13.305], [0.774, 1.644, 10.11], [8.792, 8.61, 3.553], [2.212, 11.527, 0.191], [3.738, 7.585, 4.367], [4.067, 13.535, 11.226], [7.448, 1.994, 7.256], [3.33, 7.573, 12.04], [6.641, 8.703, 6.651], [2.382, 8.067, 8.022], [0.058, 11.497, 8.282], [13.318, 4.969, 4.642], [8.218, 1.211, 1.883], [3.314, 2.254, 6.054], [9.178, 5.516, 6.476], [13.742, 12.222, 4.609], [12.904, 12.669, 10.898], [1.872, 4.217, 2.171], [6.308, 4.931, 3.677], [6.007, 11.482, 0.282], [5.571, 9.523, 10.559], [4.821, 2.182, 10.188], [10.068, 4.858, 2.078], [12.221, 8.6, 6.279], [8.399, 2.656, 13.428], [3.741, 13.3, 3.712], [11.686, 13.619, 13.409], [10.86, 6.275, 12.88], [8.451, 12.434, 0.998], [0.418, 0.63, 3.079], [5.082, 3.752, 13.317], [10.532, 12.565, 7.466], [1.788, 9.6, 4.225], [12.628, 7.983, 11.542], [12.589, 5.503, 8.826], [10.296, 2.256, 10.036], [5.584, 5.369, 8.78], [7.776, 12.155, 4.728], [12.516, 4.036, 13.387], [10.402, 2.114, 4.886], [5.64, 5.921, 1.142], [5.446, 9.604, 2.275], [1.617, 5.323, 11.478], [1.511, 0.019, 7.259], [4.586, 1.063, 1.639], [2.508, 4.569, 7.336], [0.984, 1.712, 13.174], [11.533, 0.931, 2.526], [7.917, 5.544, 10.295]]}}, "run_times": ["a learned potential's quench at 0.5 K/ps in LAMMPS, 4 melts to a run, 4 runs (400 atoms): 6,871 to 7,985 s each on 4 vCPUs (AMD EPYC).", "a learned potential's quench of 6 small cells in LAMMPS (79 atoms): 174 s on 4 vCPUs (AMD EPYC).", "r²SCAN-D3 relaxation, 6 runs (76 to 79 atoms): 223 to 558 s each on 16 vCPUs (AMD EPYC).", "r²SCAN-D3 single point, 6 runs (76 to 79 atoms): 10 to 18 s each on 16 vCPUs (AMD EPYC, Intel Xeon).", "HSE06 single point, 6 runs (76 to 79 atoms): 32 to 75 s each on 16 vCPUs (AMD EPYC, Intel Xeon)."]}